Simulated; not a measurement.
{"series": "Core-level shifts of the host's atoms around a guest on a site of N next to a vacancy of N in cubic BN", "what_changes": "the guest and the charge, and with them at times the shape or the kind of site", "about": "These values are gathered from the members' own records, and the series may have further members that aren't given here. A pair of members is compared in the methods that have both. The methods disagree on it if two put it in opposite orders, each by more than any stated margin, and it's otherwise too close to tell if one is within that margin. Signs are counted likewise. A percentage is null where the mean size is within the margin. Agreement between methods doesn't show that they're right.", "quantities": [{"quantity": "the B 1s shift of the defect's own B, or else of the one whose bonds it changes most, or if our count of bonds finds none, of the one within 5.5 Å that has the largest initial-state shift, against its own site in the perfect crystal (or, if it's on none, the mean of the sites), in eV", "methods_and_checks": ["Each is a ΔSCF shift in VASP, with a whole core hole, on r²SCAN's structure in a cell of 216 sites, and is positive for a higher binding energy. A small v is a vacancy. This method missed its lab check: r²SCAN's shifts of hosts' atoms were a mean 56% off those measured for the same bonds at surfaces, at interfaces and in films, mostly too large at charged defects and too small at neutral ones, and its shifts of guests were 89% off. That of Si–H in silicon had the wrong sign, and no metal's line was checked. In our test on one pair of gas molecules, the frozen core of this PAW file for B made the B 1s shift 7% larger than all-electron ΔSCF's in PySCF."], "members": [{"member": "C_N–v_N(+2)", "note": "The B is on or near a site of its own, 1.5 Å from the nearest part of the defect, and has 1 C at 1.48 Å and 2 N at 1.49 Å.", "r²SCAN": 0.18, "HSE06": 0.29, "PBEsol": 0.15}, {"member": "C_N–v_N(0)", "note": "The B is on or near a site of its own, 1.5 Å from the nearest part of the defect, and has 1 C at 1.51 Å and 2 N at 1.52 Å.", "r²SCAN": -1.39, "HSE06": -1.27, "PBEsol": -1.32}, {"member": "O_N–v_N(0)", "note": "The B is on or near a site of its own, 2.4 Å from the nearest part of the defect, and has 2 N at 1.69 Å and 1 B at 1.71 Å.", "r²SCAN": -2.08, "HSE06": -1.96, "PBEsol": -1.82}], "agreement": {"margin": 0.1, "all methods": {"on_each_member's_sign": {"agree": 3, "disagree": 0}, "on_each_pair's_order": {"agree": 3, "disagree": 0}}, "HSE06 against r²SCAN": {"on_each_member's_sign": {"agree": 3, "disagree": 0}, "on_each_pair's_order": {"agree": 3, "disagree": 0}, "mean_difference": 0.117, "mean_absolute_difference_as_percent_of_the_mean_size": 9.6, "mean_absolute_difference_in_changes_between_members_as_percent_of_their_mean_size": 0.4}, "PBEsol against r²SCAN": {"on_each_member's_sign": {"agree": 3, "disagree": 0}, "on_each_pair's_order": {"agree": 3, "disagree": 0}, "mean_difference": 0.1, "mean_absolute_difference_as_percent_of_the_mean_size": 9.9, "mean_absolute_difference_in_changes_between_members_as_percent_of_their_mean_size": 12.8}}}, {"quantity": "the N 1s shift of any N that is bonded to H, or else of the defect's own N, or else of the one whose bonds it changes most, or if our count of bonds finds none, of the one within 5.5 Å that has the largest initial-state shift, against its own site in the perfect crystal (or, if it's on none, the mean of the sites), in eV", "methods_and_checks": ["Each is a ΔSCF shift in VASP, with a whole core hole, on r²SCAN's structure in a cell of 216 sites, and is positive for a higher binding energy. A small v is a vacancy. This method missed its lab check: r²SCAN's shifts of hosts' atoms were a mean 56% off those measured for the same bonds at surfaces, at interfaces and in films, mostly too large at charged defects and too small at neutral ones, and its shifts of guests were 89% off. That of Si–H in silicon had the wrong sign, and no metal's line was checked."], "members": [{"member": "C_N–v_N(+2)", "note": "The N is on or near a site of its own, 2.5 Å from the nearest part of the defect, and has 4 B at 1.47 to 1.64 Å. It was chosen for its initial-state shift.", "r²SCAN": 1.67, "HSE06": 1.71, "PBEsol": 1.64}, {"member": "C_N–v_N(0)", "note": "The N is on or near a site of its own, 2.6 Å from the nearest part of the defect, and has 4 B at 1.55 to 1.58 Å. It was chosen for its initial-state shift. Another N's initial-state shift in r²SCAN is the other way, +0.29 eV against this one's -0.30.", "r²SCAN": -0.31, "HSE06": -0.32, "PBEsol": -0.31}, {"member": "O_N–v_N(0)", "note": "The N is on or near a site of its own, 4.7 Å from the nearest part of the defect, and has 4 B at 1.51 to 1.56 Å. It was chosen for its initial-state shift. Another N's initial-state shift in r²SCAN is the other way, +0.28 eV against this one's -0.48.", "r²SCAN": -0.46, "HSE06": -0.47, "PBEsol": -0.44}], "agreement": {"margin": 0.1, "all methods": {"on_each_member's_sign": {"agree": 3, "disagree": 0}, "on_each_pair's_order": {"agree": 3, "disagree": 0}}, "HSE06 against r²SCAN": {"on_each_member's_sign": {"agree": 3, "disagree": 0}, "on_each_pair's_order": {"agree": 3, "disagree": 0}, "mean_difference": 0.00667, "mean_absolute_difference_as_percent_of_the_mean_size": 2.5, "mean_absolute_difference_in_changes_between_members_as_percent_of_their_mean_size": 2.3}, "PBEsol against r²SCAN": {"on_each_member's_sign": {"agree": 3, "disagree": 0}, "on_each_pair's_order": {"agree": 3, "disagree": 0}, "mean_difference": -0.00333, "mean_absolute_difference_as_percent_of_the_mean_size": 2.0, "mean_absolute_difference_in_changes_between_members_as_percent_of_their_mean_size": 2.3}}}]}